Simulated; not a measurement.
{"reaction": "MoOF4 + TiCl4 → MoOClF3 + TiCl3F", "what": "Exchange of ligands in the gas: F on Mo changes places with Cl on the Ti of TiCl4.", "about": "One reaction of two uncharged molecules in the gas. The first is a precursor for atomic layer or chemical vapour deposition, a fragment of one or the product of its earlier exchanges, and the other a co-reactant, etchant, by-product or radical that it may meet. Such reactions run where doses overlap, and are only analogues of those on a surface. The reaction was listed by rule, so the same pair may react faster in another way, and its molecules may never have been made. Each is taken as a monomer, though some, such as BH3 and many of Al's, dimerise. Formulas show which atoms are joined, and no multiple bonds.", "method": {"program": "PySCF 2.15.1, in Gaussian basis sets with density fitting. Elements beyond Kr have scalar-relativistic core potentials, and lighter ones no relativity.", "search": "The learned potential OrbMol-v2 searched each molecule's shapes, conformers and spins. It sought the path from random guesses with the bonds half made, and by drawing the free molecules together, and followed each saddle down on both sides. Isomers of one complex are taken to interconvert freely.", "structures": "The lowest few forms of each molecule and the lowest path's saddles were relaxed in ωB97X-D3(BJ), in def2-TZVP with def2-SVP on C and H. So were that path's intermediates, and the reactants' complex and the deepest one where the potential binds them by over 34 kJ/mol, in one whole spin. That functional also gave the harmonic vibrations (by finite differences), the dipoles, the Mayer bond orders and the Hirshfeld charges, whose free atoms are spherical, spin-restricted Hartree–Fock ones.", "energies": "Single points on those structures in def2-TZVPD, with no counterpoise correction. ωB97M-V is the main method, and each molecule has the spin that is lowest in it. Open shells are unrestricted, and so is a singlet saddle, pair's complex or molecule with a partly filled d shell, where ωB97X-D3(BJ) finds that lower. Those states were tested for stability only in that functional, from which the others start. The d⁰ molecules of Cr, Ru and Os were tested too, unless a doubt says otherwise, but are taken as open shells only where all four functionals prefer that by 8 kJ/mol or more, since exact exchange favours it. Other singlet molecules are restricted and untested. r²SCAN has no exact exchange, and usually puts barriers too low. Spin–orbit coupling is left out, but for the levels of free O, OH and halogen atoms, which are from separate first-order PBE0 runs in our DFT code.", "CCSD(T)": "On restricted Hartree–Fock orbitals with a frozen core, in def2-TZVPP, plus MP2's change on going to def2-QZVPP. It isn't extrapolated to a complete basis. Transition metals' outer s and p shells, and the d shells of Ga to Br and In to I, are correlated in these valence bases with no counterpoise correction, which overbinds their saddles and complexes (by up to 26 kJ/mol, or 39%, in a few tests in MP2).", "thermal_terms": "Ideal gases at 1 bar, of rigid rotors with unscaled harmonic vibrations, each in one conformer. The entropy of modes under about 100 cm⁻¹ is damped by Grimme's formula. All the methods share these terms.", "rates": "Transition-state theory from the free reactants over each saddle, with Eckart's tunnelling. That is in series with their meeting, as hard spheres 5 Å across, and with the products' parting, by detailed balance with such a meeting (or for a single product, with its falling apart at kT/h). They're forward rates, in the limit of high pressure, with any complex in a steady state. An error of 10 kJ/mol changes one eightfold at 300 °C. The shared entropies' error can be tenfold too, and isn't in the spread."}, "known_errors": ["Against measurements on small molecules, ωB97M-V missed three of our five marks. Its reaction enthalpies are off by 7 kJ/mol on average (8%) in 27 cases with no transition metal, which passed, and by 20 (24%) in 14 with one, which missed. Its 16 rates of abstraction are off threefold on average, which passed. Its 12 other rates are off twentyfold, and their changes between like cases by 106%, which missed. The worst are its only two of transition metals: Ti(NMe2)4 with NH3 is ten million times too slow, for no known reason, and Fe(CO)4 with H2, which changes spin, 20,000 times too fast. Its 20 activation energies are off by 7 kJ/mol (42%), which missed. In that order CCSD(T), which lacks that Ti case, is off by 6%, 16%, elevenfold, eightfold and 21%. Four more cases have no calculated rate. Nearly all the rates are of silanes and germanes, and none is of Mo, W, Ru, Rh or Ir, nor of an exchange between centres, a silylation, an addition to an oxo or a transfer of O.", "In 47 random cases with a rate, most of them small, a separate search from other random starts gave one over ten times higher in 1 (2%), by 300,000 times, and over ten times lower in 2.", "DFT refines only the potential's lowest saddle for a stage, unless that fails. "], "molecules": {"MoOF4": {"spin": "singlet", "reacting_bonds": ["Mo–F 1.84 Å, order 0.90"], "charges_e": ["Mo +1.13"], "dipole_D": 0.24, "symmetry_number": 4}, "TiCl4": {"spin": "singlet", "reacting_bonds": ["Ti–Cl 2.16 Å, order 1.20"], "dipole_D": 0.0, "symmetry_number": 12}, "MoOClF3": {"spin": "singlet", "reacting_bonds": ["Mo–Cl 2.26 Å, order 1.08"], "charges_e": ["Mo +1.05"], "dipole_D": 0.51, "symmetry_number": 1}, "TiCl3F": {"spin": "singlet", "reacting_bonds": ["Ti–F 1.73 Å, order 1.03"], "dipole_D": 0.19, "symmetry_number": 3}}, "reaction_enthalpy_at_298_K_kJ_mol": {"ωB97M-V": -5.5, "PW6B95-D3(BJ)": -6.0, "PBE0-D3(BJ)": -6.2, "r²SCAN-D4": -5.1, "CCSD(T)": -0.6, "range": "5.6 kJ/mol, of values near zero", "signs": "too near zero to tell"}, "of_which_zero_point_kJ_mol": -0.1, "reaction_entropy_at_298_K_J_mol_K": 23.5, "ωB97M-V_reaction_free_energy_at_1_bar_kJ_mol": {"100 °C": -14.3, "200 °C": -16.8, "300 °C": -19.3, "400 °C": -21.8}, "paths": [{"whole_spin": "singlet", "tries": 240, "path": "The lowest found. A lower one may exist.", "stages": [{"saddle_between": "the reactants' complex and an intermediate with both the old and the new bonds, by descents in DFT", "imaginary_mode_cm-1": "94i", "enthalpy_over_the_free_reactants_at_298_K_kJ_mol": {"ωB97M-V": 19.7, "PW6B95-D3(BJ)": 17.0, "PBE0-D3(BJ)": 23.7, "r²SCAN-D4": 20.2, "CCSD(T)": 18.9, "range": "6.7 kJ/mol, 34% of their mean size", "signs": "agree"}, "of_which_zero_point_kJ_mol": 2.0, "entropy_at_298_K_J_mol_K": -157.1, "parting": ["Mo–F 1.93 Å, order 0.56", "Ti–Cl 2.23 Å, order 0.95"], "forming": ["Mo–Cl 3.13 Å, order 0.22", "Ti–F 2.30 Å, order 0.16"], "charge_on_the_first_reactants_atoms_e": 0.09, "structure_Å": "Mo 0.00 0.00 0.00; F 0.30 -1.68 -0.59; F 1.68 0.51 -0.52; F -0.52 1.42 -1.19; F -1.81 -0.29 -0.01; O 0.22 -0.03 1.61; Ti -0.41 3.70 -0.94; Cl -0.06 2.92 1.12; Cl -0.27 5.80 -0.47; Cl -2.41 3.59 -1.75; Cl 1.19 3.49 -2.38"}], "lowest_complexes_found": [{"what": "the products' complex", "enthalpy_over_the_free_reactants_at_298_K_kJ_mol": {"ωB97M-V": -44.4, "PW6B95-D3(BJ)": -47.3, "PBE0-D3(BJ)": -36.5, "r²SCAN-D4": -43.8, "range": "10.8 kJ/mol, 25% of their mean size", "signs": "agree"}, "entropy_at_298_K_J_mol_K": -159.1, "parting": ["Mo–F 2.33 Å, order 0.21", "Ti–Cl 4.86 Å, order 0.00"], "forming": ["Mo–Cl 2.23 Å, order 1.17", "Ti–F 1.84 Å, order 0.63"], "other_bonds_between_the_two": ["F–Ti 2.23 Å, order 0.21"], "charge_on_the_first_reactants_atoms_e": -0.03}]}], "rates": {"°C": [100, 200, 300, 400], "log10_rate_constant_cm3_per_molecule_and_s": {"ωB97M-V": [-17.5, -16.8, -16.4, -16.1], "PW6B95-D3(BJ)": [-17.1, -16.5, -16.1, -15.8], "PBE0-D3(BJ)": [-18.1, -17.3, -16.8, -16.4], "r²SCAN-D4": [-17.6, -16.9, -16.4, -16.1], "CCSD(T)": [-17.4, -16.8, -16.3, -16.0], "range": [1.0, 0.8, 0.7, 0.6]}, "ωB97M-V_log10_chance_per_collision": [-7.9, -7.2, -6.8, -6.5], "ωB97M-V_limited_at_300_°C_by": "a saddle", "ωB97M-V_tunnelling_factor_at_the_highest_saddle": [1.0, 1.0, 1.0, 1.0]}, "doubts": ["Some of these results are doubtful; see the notes after them."], "notes_on_the_results": {"doubts": ["In DFT the singlet path stops at an intermediate, and the rest of the way wasn't followed, so a higher saddle may have been missed."]}, "run_times": ["search over shapes, conformers and spins, with the learned potential OrbMol-v2, 4 runs (5 to 6 atoms): 16 to 22 s each on 4 vCPUs (AMD EPYC, Intel Xeon).", "ωB97X-D3(BJ) relaxations and vibrations, and single points in four functionals, in PySCF, 4 runs (5 to 6 atoms): 141 to 208 s each on 8 vCPUs (AMD EPYC).", "search for a reaction's path, with the learned potential OrbMol-v2, 2 runs (11 atoms): 252 to 314 s each on 16 vCPUs (Intel Xeon).", "ωB97X-D3(BJ) saddle search and vibrations, and single points in four functionals, in PySCF (11 atoms): 4,887 s on 16 vCPUs (AMD EPYC).", "ωB97X-D3(BJ) relaxation of a complex, its vibrations, and single points in four functionals, in PySCF (11 atoms): 2,362 s on 16 vCPUs (AMD EPYC).", "CCSD(T) in a triple-zeta basis, and MP2 in that and a quadruple-zeta one, in PySCF (11 atoms): 12,114 s on 32 vCPUs (AMD EPYC).", "CCSD(T) in a triple-zeta basis, and MP2 in that and a quadruple-zeta one, in PySCF, 4 runs (5 to 6 atoms): 345 to 752 s each on 8 vCPUs (AMD EPYC)."]}